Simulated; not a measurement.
{"property": "cleavage with guests", "host": "Ru", "host_structure": "hcp", "plane": "(0 0 0 1)", "guest": "Ta on Ru sites", "coverage": "15.79 per nm², which is 1 in 1 of the plane's own cells", "series": ["The cleavage of hcp Ru on (0 0 0 1), with guests on Ru sites, 1 in 1 cell", "The cleavage of hcp Ru on (0 0 0 1), with Ta on Ru sites"], "definition": "The guests lie in an ordered sheet at the cut. The work of separation is the energy to part the crystal at a cut, per unit area, and so is the sum of the two new faces' energies. The rigid one moves the two sides apart with no atom relaxed, and the traction is its slope with the opening. The relaxed work's change for each guest is the guest's energy on the new face less that in the crystal, which is the segregation energy in Rice and Wang's theory of embrittlement. A negative one weakens the crystal. The number of guests is fixed, as in a fast fracture, and every cell is neutral. The relaxed work takes them from their lowest form in the crystal to their lowest on a face, and the rigid one parts the crystal as it has relaxed around them. The rigid values are those of one cut. The cut one layer further along, or one that leaves the guests on the other half, can be weaker. Other defects of the same atoms in the crystal, such as an interstitial guest beside a vacancy, weren't searched, and may be lower. The z axis is the plane's normal, so a slab's upper face is (0 0 0 1).", "method": "r²SCAN in VASP 6.6.1 (a patched build), on 8 sites that are 17.0 Å thick, in a cell of 2.70 × 2.70 Å at 60°, with about 12.5 Å of vacuum once they're apart. The learned potential PET-MAD ranked the plane's cuts, of which r²SCAN's lowest was taken, and searched the clean faces for a reconstruction in this cell. It then relaxed the guest from the faces' outermost Ru sites, and from each sort of Ru site in the crystal, in 22 relaxations. r²SCAN relaxed the lowest forms, and every value and structure here is DFT's. In the crystal the plane's lattice and the cell's lean were held, and its height relaxed on the coarser mesh, so the traction at no opening isn't quite zero. Moments were tried with the guest in the crystal and on a face. In the guest's relaxations, the host's own atoms were given moments only on a face whose clean form has some. Proposed forms in which a layer peels off, or a whole dense plane of a clean face slides onto other sites, were left out, since in a metastable crystal they begin another phase. The slab's middle, with 2 of its atoms, was held as in the crystal. The rest was relaxed on 100 k-points, and the energy is on 289 k-points, with Methfessel–Paxton smearing of 0.16 eV and, where its faces differ, a dipole correction. A relaxation had that only if the slab has a gap and its two vacuum levels differ by over 1 eV. The closed cell has the same points in the plane, and its cut was opened by lengthening its third vector, with fewer points along that as it opens, which can move the curve's tail by up to 3% of the work. All values are from plane waves to 600 eV and the PAW datasets Ru_sv_GW and Ta_sv_GW. Stresses were corrected for the basis's Pulay stress. Moments, parallel on each face, were tried on any d elements among the atoms that lose bonds. A magnetic state is given if it's over 4 meV lower, so where moments are just setting in, a traction can be too high by a few per cent of the peak. PBEsol, RPBE and r²SCAN+rVV10 repeated the key energies, and the traction at r²SCAN's peak, as single points on its structures, strained to their own lattices, but for r²SCAN+rVV10, which is on r²SCAN's. The other functionals had the starting moments of r²SCAN's magnetic states, and tried no others. Bader's charges are from critic2. Neighbours are listed out to 3.22 Å, or to 1.22 times the nearest one's distance if that is more, and gaps are those on the k-mesh. There is no spin–orbit coupling, zero-point motion or temperature.", "known_errors": "On the cases calculated so far, the main method missed its check against published measurements, most of them taken from abstracts or at second hand: against solutes' measured enthalpies of segregation to elements' surfaces, the sign was right in 63 of 69. The size was off by 85% (0.33 eV) at the median of 30, and typically 1.7 times the measured one, and the order was right in 87% of the pairs whose measurements differ by over 30%. In a few tests, a finer k-mesh, a thicker slab or single points in a second code, our DFT code, moved a guest's change in the relaxed work by about 0.01 eV, or under 1% of its cell's work. A harder search of 9 random cases moved none by over 0.01 eV. Those forms are included, but a face, or a guest on a site, may have a lower one too. The changes in the rigid work and the traction depend far more on the guest's form, and on how it lies to the cut: with N in AlN, two equally low forms give the first as 0.0 and −1.0 eV. ", "doubts": ["Some of these results are doubtful; see the notes after them."], "change_in_the_relaxed_work_eV_per_guest": {"r2SCAN": 0.05, "PBEsol": -0.01, "RPBE": 0.08, "r2SCAN+rVV10": 0.02}, "agreement_on_that_change": "A method is within 0.03 eV of zero, so the sign is unsure. The methods span 0.09 eV, or 225% of their mean size.", "change_in_the_relaxed_work_percent": {"r2SCAN": 2.2, "PBEsol": -0.5, "RPBE": 4.1, "r2SCAN+rVV10": 1.0}, "change_in_the_rigid_work_eV_per_guest": {"r2SCAN": 0.0, "PBEsol": -0.06, "RPBE": 0.04, "r2SCAN+rVV10": -0.03}, "change_in_the_peak_traction_percent": {"r2SCAN": 0.5, "PBEsol": -2.8, "RPBE": 0.9, "r2SCAN+rVV10": -0.2}, "agreement_on_the_traction's_change": "A method is within 1.5 percentage points of zero, so the sign is unsure. The methods span 3.7 percentage points, or 336% of their mean size.", "relaxed_work_of_separation_J_per_m2": {"with_guests": {"r2SCAN": 5.75, "PBEsol": 5.98, "RPBE": 4.97, "r2SCAN+rVV10": 6.48}, "clean": {"r2SCAN": 5.63, "PBEsol": 6.02, "RPBE": 4.78, "r2SCAN+rVV10": 6.42}}, "peak_traction_GPa": {"with_guests": {"r2SCAN": 38.8, "PBEsol": 40.0, "RPBE": 34.4, "r2SCAN+rVV10": 41.0}, "clean": {"r2SCAN": 38.7, "PBEsol": 41.2, "RPBE": 34.1, "r2SCAN+rVV10": 41.1}}, "cut": {"bonds_broken_in_the_cell": "3 Ru–Ru of 2.64 Å", "outermost_atoms": "1 Ru on both faces", "gap_between_its_atomic_planes_ang": 2.13}, "perfect_crystal_r2SCAN": {"space_group": "P6_3/mmc (194)", "conventional_cell_to_which_the_indices_refer": {"a_ang": 2.704, "c_ang": 4.26, "gamma": 120.0}, "atoms": [{"element": "Ru", "neighbours_ang": "6 Ru at 2.641, 6 Ru at 2.704", "bader_charge_e": 0.0}]}, "guest_in_the_crystal_r2SCAN": {"distance_from_the_cut's_middle_ang": 1.19, "neighbours_ang": "6 Ta at 2.704, 6 Ru at 2.844", "bader_charge_e": 0.59, "expansion_along_the_normal_on_the_coarser_mesh_ang": 0.42, "that_on_the_finer_mesh_estimated_from_its_remaining_stress_ang": 0.45, "starts_on_the_coarser_mesh": [{"start": "one of the search's", "ended": "as the one given"}], "structure": {"cell_ang": [[2.704, 0.0, 0.0], [1.352, 2.342, 0.0], [0.0, 0.0, 17.463]], "atoms_ang": ["Ru -1.352 -0.781 1.285", "Ru -1.352 0.781 3.395", "Ru -1.352 -0.781 5.512", "Ru -1.352 0.781 7.640", "Ru -1.352 -0.781 9.768", "Ru -1.352 0.781 11.885", "Ru -1.352 -0.781 13.994", "Ta -1.352 0.781 16.371"]}}, "guest_on_a_face_r2SCAN": {"face": "upper", "height_over_the_host's_outermost_atom_ang": 2.34, "neighbours_ang": "6 Ta at 2.704, 3 Ru at 2.817", "bader_charge_e": 0.28, "work_function_eV": {"upper_face": 5.39, "lower_face": 4.97}, "starts_on_the_coarser_mesh": [{"start": "one of the search's", "energy_eV": 0.02, "face": "upper", "height_over_the_host's_outermost_atom_ang": 2.35, "neighbours_ang": "6 Ta at 2.704, 3 Ru at 2.820"}, {"start": "a trial of moments", "ended": "as the one given"}], "structure": {"cell_ang": [[2.704, 0.0, 0.0], [1.352, 2.342, 0.0], [0.0, 0.0, 27.4]], "atoms_ang": ["Ru -1.352 -0.784 6.341", "Ru -1.352 0.778 8.379", "Ru -1.352 -0.784 10.511", "Ru -1.352 0.778 12.641", "Ru -1.352 -0.784 14.771", "Ru -1.352 0.778 16.875", "Ru -1.352 -0.784 18.986", "Ta -1.352 0.778 21.331"]}}, "clean_slab_r2SCAN": {"work_function_eV": 5.0, "largest_move_from_the_crystal's_sites_ang": 0.09}, "rigid_opening_with_guests_r2SCAN": {"columns": ["opening_ang", "energy_J_per_m2", "traction_GPa"], "rows": ["0 | 0.0 | 0.17", "0.25 | 0.42 | 29.2", "0.45 | 1.105 | 37.7", "0.57 | 1.566 | 38.8", "0.65 | 1.875 | 38.5", "0.9 | 2.787 | 34.1", "1.4 | 4.158 | 21.3", "2.2 | 5.257 | 8.14", "apart | 5.829 | –"]}, "rigid_opening_clean_r2SCAN": {"columns": ["opening_ang", "energy_J_per_m2", "traction_GPa"], "rows": ["0 | 0.0 | 0.31", "0.25 | 0.505 | 33.1", "0.45 | 1.229 | 38.5", "0.5 | 1.42 | 38.7", "0.65 | 1.99 | 37.7", "0.9 | 2.877 | 33.4", "1.4 | 4.244 | 21.6", "2.2 | 5.339 | 7.54", "apart | 5.824 | –"]}, "notes_on_the_results": {"doubts": ["From either of two starts, a single point for r²SCAN's value kept under half the moments of the state that it repeats, so it may be another magnetic state's.", "From either of two starts, a single point for PBEsol's value kept under half the moments of the state that it repeats, so it may be another magnetic state's.", "From either of two starts, a single point for RPBE's value kept under half the moments of the state that it repeats, so it may be another magnetic state's.", "From either of two starts, a single point for r²SCAN+rVV10's value kept under half the moments of the state that it repeats, so it may be another magnetic state's."]}, "run_times": ["r²SCAN relaxation of the crystal, in VASP (2 atoms): 491 s on 16 vCPUs (AMD EPYC).", "a search of cuts and their faces on the learned potential PET-MAD (8 atoms): 147 s on 16 vCPUs (AMD EPYC).", "r²SCAN relaxation of a slab, in VASP, 4 runs (8 atoms): 149 to 494 s each on 16 vCPUs (AMD EPYC, Intel Xeon).", "r²SCAN trial of moments, in VASP, 2 runs (8 atoms): 415 to 485 s each on 16 vCPUs (AMD EPYC).", "r²SCAN relaxation of a slab, from a shake, in VASP (8 atoms): 817 s on 16 vCPUs (AMD EPYC).", "a search of faces in a wider cell on the learned potential PET-MAD (8 atoms): 88 s on 16 vCPUs (AMD EPYC).", "a search of a guest's sites on the learned potential PET-MAD (8 atoms): 75 s on 16 vCPUs (AMD EPYC).", "r²SCAN single point of the closed cell, in VASP, 3 runs (8 atoms): 177 to 243 s each on 16 vCPUs (AMD EPYC, Intel Xeon).", "r²SCAN single point of a slab, in VASP, 5 runs (8 atoms): 222 to 1,879 s each on 16 vCPUs (AMD EPYC, Intel Xeon).", "r²SCAN single point of a partly opened cut, in VASP, 14 runs (8 atoms): 186 to 570 s each on 16 vCPUs (AMD EPYC, Intel Xeon).", "PBEsol relaxation of the crystal, in VASP (2 atoms): 73 s on 16 vCPUs (AMD EPYC).", "PBEsol single point of the closed cell, in VASP, 2 runs (8 atoms): 90 to 132 s each on 16 vCPUs (AMD EPYC, Intel Xeon).", "PBEsol single point of a slab, in VASP, 5 runs (8 atoms): 94 to 704 s each on 16 vCPUs (AMD EPYC).", "PBEsol single point of a partly opened cut, in VASP, 2 runs (8 atoms): 101 to 119 s each on 16 vCPUs (AMD EPYC, Intel Xeon).", "RPBE relaxation of the crystal, in VASP (2 atoms): 80 s on 16 vCPUs (AMD EPYC).", "RPBE single point of the closed cell, in VASP, 2 runs (8 atoms): 107 to 126 s each on 16 vCPUs (AMD EPYC, Intel Xeon).", "RPBE single point of a slab, in VASP, 5 runs (8 atoms): 101 to 991 s each on 16 vCPUs (AMD EPYC, Intel Xeon).", "RPBE single point of a partly opened cut, in VASP, 2 runs (8 atoms): 143 to 177 s each on 16 vCPUs (AMD EPYC, Intel Xeon).", "r²SCAN+rVV10 single point of the closed cell, in VASP, 2 runs (8 atoms): 193 to 256 s each on 16 vCPUs (AMD EPYC, Intel Xeon).", "r²SCAN+rVV10 single point of a slab, in VASP, 5 runs (8 atoms): 227 to 1,994 s each on 16 vCPUs (AMD EPYC, Intel Xeon).", "r²SCAN+rVV10 single point of a partly opened cut, in VASP, 2 runs (8 atoms): 228 to 249 s each on 16 vCPUs (AMD EPYC, Intel Xeon).", "r²SCAN relaxation of the crystal with its guest, in VASP (8 atoms): 490 s on 16 vCPUs (AMD EPYC)."]}